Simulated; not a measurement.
{"reaction": "Mo(CO)5 + CH4 → MoH(CH3)(CO)5", "what": "Oxidative addition in the gas: the metal inserts into the C–H bond of CH4.", "about": "One reaction of two uncharged molecules in the gas. The first is a precursor for atomic layer or chemical vapour deposition, a fragment of one or the product of its earlier exchanges, and the other a co-reactant, etchant, by-product or radical that it may meet. Such reactions run where doses overlap, and are only analogues of those on a surface. The reaction was listed by rule, so the same pair may react faster in another way, and its molecules may never have been made. Each is taken as a monomer, though some, such as BH3 and many of Al's, dimerise. Formulas show which atoms are joined, and no multiple bonds.", "method": {"program": "PySCF 2.15.1, in Gaussian basis sets with density fitting. Elements beyond Kr have scalar-relativistic core potentials, and lighter ones no relativity.", "search": "The learned potential OrbMol-v2 searched each molecule's shapes, conformers and spins. It sought the path from random guesses with the bonds half made, and by drawing the free molecules together, and followed each saddle down on both sides. Isomers of one complex are taken to interconvert freely.", "structures": "The lowest few forms of each molecule and the lowest path's saddles were relaxed in ωB97X-D3(BJ), in def2-TZVP with def2-SVP on C and H. So were that path's intermediates, and the reactants' complex and the deepest one where the potential binds them by over 34 kJ/mol, in one whole spin. That functional also gave the harmonic vibrations (by finite differences), the dipoles, the Mayer bond orders and the Hirshfeld charges, whose free atoms are spherical, spin-restricted Hartree–Fock ones.", "energies": "Single points on those structures in def2-TZVPD, with no counterpoise correction. ωB97M-V is the main method, and each molecule has the spin that is lowest in it. Open shells are unrestricted, and so is a singlet saddle, pair's complex or molecule with a partly filled d shell, where ωB97X-D3(BJ) finds that lower. Those states were tested for stability only in that functional, from which the others start. The d⁰ molecules of Cr, Ru and Os were tested too, unless a doubt says otherwise, but are taken as open shells only where all four functionals prefer that by 8 kJ/mol or more, since exact exchange favours it. Other singlet molecules are restricted and untested. r²SCAN has no exact exchange, and usually puts barriers too low. Spin–orbit coupling is left out, but for the levels of free O, OH and halogen atoms, which are from separate first-order PBE0 runs in our DFT code.", "CCSD(T)": "On restricted Hartree–Fock orbitals with a frozen core, in def2-TZVPP, plus MP2's change on going to def2-QZVPP. It isn't extrapolated to a complete basis. Transition metals' outer s and p shells, and the d shells of Ga to Br and In to I, are correlated in these valence bases with no counterpoise correction, which overbinds their saddles and complexes (by up to 26 kJ/mol, or 39%, in a few tests in MP2).", "thermal_terms": "Ideal gases at 1 bar, of rigid rotors with unscaled harmonic vibrations, each in one conformer. The entropy of modes under about 100 cm⁻¹ is damped by Grimme's formula. All the methods share these terms.", "rates": "Transition-state theory from the free reactants over each saddle, with Eckart's tunnelling. That is in series with their meeting, as hard spheres 5 Å across, and with the products' parting, by detailed balance with such a meeting (or for a single product, with its falling apart at kT/h). They're forward rates, in the limit of high pressure, with any complex in a steady state. An error of 10 kJ/mol changes one eightfold at 300 °C. The shared entropies' error can be tenfold too, and isn't in the spread."}, "known_errors": ["Against measurements on small molecules, ωB97M-V missed three of our five marks. Its reaction enthalpies are off by 7 kJ/mol on average (8%) in 27 cases with no transition metal, which passed, and by 20 (24%) in 14 with one, which missed. Its 16 rates of abstraction are off threefold on average, which passed. Its 12 other rates are off twentyfold, and their changes between like cases by 106%, which missed. The worst are its only two of transition metals: Ti(NMe2)4 with NH3 is ten million times too slow, for no known reason, and Fe(CO)4 with H2, which changes spin, 20,000 times too fast. Its 20 activation energies are off by 7 kJ/mol (42%), which missed. In that order CCSD(T), which lacks that Ti case, is off by 6%, 16%, elevenfold, eightfold and 21%. Four more cases have no calculated rate. Nearly all the rates are of silanes and germanes, and none is of Mo, W, Ru, Rh or Ir, nor of an exchange between centres, a silylation, an addition to an oxo or a transfer of O.", "In 47 random cases with a rate, most of them small, a separate search from other random starts gave one over ten times higher in 1 (2%), by 300,000 times, and over ten times lower in 2.", "DFT refines only the potential's lowest saddle for a stage, unless that fails. "], "molecules": {"Mo(CO)5": {"spin": "singlet", "charges_e": ["Mo +0.27"], "dipole_D": 2.78, "symmetry_number": 4}, "CH4": {"spin": "singlet", "reacting_bonds": ["C–H 1.10 Å, order 1.00"], "dipole_D": 0.0, "symmetry_number": 12}, "MoH(CH3)(CO)5": {"spin": "singlet", "reacting_bonds": ["Mo–C 2.29 Å, order 0.94", "Mo–H 1.71 Å, order 0.70"], "charges_e": ["Mo +0.25"], "dipole_D": 0.29, "symmetry_number": 1}}, "the_parted_bond_in_the_product": "C–H 3.82 Å, order 0.00", "reaction_enthalpy_at_298_K_kJ_mol": {"ωB97M-V": 70.1, "PW6B95-D3(BJ)": 96.8, "PBE0-D3(BJ)": 88.1, "r²SCAN-D4": 90.2, "CCSD(T)": 72.2, "range": "26.7 kJ/mol, 32% of their mean size", "signs": "agree"}, "of_which_zero_point_kJ_mol": -4.4, "reaction_entropy_at_298_K_J_mol_K": -122.4, "ωB97M-V_reaction_free_energy_at_1_bar_kJ_mol": {"100 °C": 116.0, "200 °C": 128.3, "300 °C": 140.3, "400 °C": 152.0}, "paths": [{"whole_spin": "singlet", "tries": 128, "path": "The lowest found. A lower one may exist.", "stages": [{"imaginary_mode_cm-1": "550i", "enthalpy_over_the_free_reactants_at_298_K_kJ_mol": {"ωB97M-V": 94.1, "PW6B95-D3(BJ)": 113.3, "PBE0-D3(BJ)": 106.2, "r²SCAN-D4": 106.6, "CCSD(T)": 90.0, "range": "23.3 kJ/mol, 23% of their mean size", "signs": "agree"}, "of_which_zero_point_kJ_mol": -5.6, "entropy_at_298_K_J_mol_K": -126.2, "parting": ["C–H 1.89 Å, order 0.18"], "forming": ["Mo–C 2.34 Å, order 0.81", "Mo–H 1.69 Å, order 0.65"], "other_bonds_between_the_two": ["C–H 1.91 Å, order 0.13"], "charge_on_the_first_reactants_atoms_e": 0.13, "structure_Å": "Mo 0.00 0.00 0.00; C -1.53 -1.02 0.92; O -2.37 -1.63 1.39; C -1.33 0.96 -1.19; O -2.07 1.49 -1.87; C 1.38 -0.66 1.45; O 2.13 -1.03 2.22; C -0.16 1.69 1.18; O -0.28 2.63 1.81; C 1.56 0.72 -1.12; O 2.42 1.07 -1.78; C 0.58 -2.13 -0.76; H 0.88 -2.72 0.12; H -0.22 -2.70 -1.26; H -0.49 -0.74 -1.44; H 1.43 -2.08 -1.45"}]}], "rates": {"°C": [100, 200, 300, 400], "log10_rate_constant_cm3_per_molecule_and_s": {"ωB97M-V": [-26.1, -23.2, -21.3, -19.9], "PW6B95-D3(BJ)": [-28.8, -25.3, -23.0, -21.4], "PBE0-D3(BJ)": [-27.8, -24.6, -22.4, -20.8], "r²SCAN-D4": [-27.9, -24.6, -22.4, -20.9], "CCSD(T)": [-25.6, -22.8, -20.9, -19.6], "range": [3.2, 2.5, 2.1, 1.8]}, "ωB97M-V_log10_chance_per_collision": [-16.9, -14.0, -12.1, -10.8], "ωB97M-V_limited_at_300_°C_by": "a saddle", "ωB97M-V_tunnelling_factor_at_the_highest_saddle": [1.2, 1.1, 1.1, 1.1]}, "doubts": ["A single product has to lose its energy in collisions, so at a reactor's low pressure the rate can be far lower, or the product may fall apart in another way.", "Some of these results are doubtful; see the notes after them."], "notes_on_the_results": {"doubts": ["The product's values are for its lowest isomer, whose new ligands are 145° apart. The path may end in a higher isomer that has them side by side, and no way between the two was sought."]}, "run_times": ["search over shapes, conformers and spins, with the learned potential OrbMol-v2, 3 runs (5 to 16 atoms): 9 to 99 s each on 4 vCPUs (AMD EPYC, Intel Xeon).", "ωB97X-D3(BJ) relaxations and vibrations, and single points in four functionals, in PySCF (11 atoms): 1,636 s on 8 vCPUs (AMD EPYC).", "ωB97X-D3(BJ) relaxations and vibrations, and single points in four functionals, in PySCF (5 atoms): 15 s on 4 vCPUs (AMD EPYC).", "ωB97X-D3(BJ) relaxations and vibrations, and single points in four functionals, in PySCF (16 atoms): 2,266 s on 16 vCPUs (AMD EPYC).", "search for a reaction's path, with the learned potential OrbMol-v2, 2 runs (16 atoms): 400 to 667 s each on 16 vCPUs (AMD EPYC).", "ωB97X-D3(BJ) saddle search and vibrations, and single points in four functionals, in PySCF (16 atoms): 1,176 s on 16 vCPUs (Intel Xeon).", "CCSD(T) in a triple-zeta basis, and MP2 in that and a quadruple-zeta one, in PySCF, 3 runs (11 to 16 atoms): 2,305 to 8,337 s each on 32 vCPUs (AMD EPYC).", "CCSD(T) in a triple-zeta basis, and MP2 in that and a quadruple-zeta one, in PySCF (5 atoms): 7 s on 4 vCPUs (AMD EPYC)."]}